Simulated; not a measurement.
{"property": "binding of a point defect to a dislocation", "host": "Cu", "host_structure": "fcc", "dislocation": "1/2⟨110⟩ 60° dislocation", "burgers_vector": "1/2⟨110⟩, 2.52 Å long", "line": "⟨110⟩", "glide_plane": "{111}", "defect": "interstitial Cl", "series": ["Interstitials at the 1/2⟨110⟩ 60° dislocation in Cu, by defect", "Interstitial Cl at the dislocations of Cu, by dislocation", "Interstitial Cl at the 1/2⟨110⟩ 60° dislocation in fcc elements, by host"], "definition": "The defect's energy in the perfect crystal less that at its best place found at the core, each over the same cell without it, so that a positive value means attraction. The defect is defined by the atoms added and removed, and may take any shape.", "cell": "A periodic cell of 630 atoms, 7.6 Å long along the line, has two straight dislocations of opposite sign. Each lies 22 Å from the nearest other, and the cell was strained to cancel its mean normal stresses across the line, which leaves shear stresses of up to 0.9 GPa. Like dislocations repeat every 38 Å on a glide plane, which makes a split or spread core narrower than a lone one. One dislocation takes the defect.", "method": "Plane-wave PAW DFT in our DFT code, at 0 K, with no vibrations or spin–orbit coupling. Every run has a cutoff of 330 eV (the middle of its fade, and below the program's default for many elements), with our DFT code's larger frozen core for Cu, and Gaussian smearing of 0.25 eV. PBEsol relaxed the structures, at its own lattice. The values in r²SCAN and RPBE are single points on those, scaled to each one's own volume. Each supercell's energy follows our DFT code's search for lower electronic states, magnetic ones included. The reference is a perfect supercell of 243 atoms with the same length along the line. Forces are under 0.02 eV/Å, with the atoms over 10 Å across the line from the defect held, on a 1×1×2 k-mesh that is shifted by a quarter step. Half-shifted meshes of 2×3×8 and 3×3×8 in the two cells, run from the same moments with no new search, change PBEsol's binding by -0.08 eV, which is added to each method's value. They also decide between places within 0.08 eV.", "search": "At the core the learned potential PET-MAD made 72 relaxations, from unlike hollows and other places and from random leaps. DFT relaxed 3 structures: the lowest of those. The perfect crystal was searched likewise, with 3 in DFT.", "known_errors": "This kind of calculation narrowly missed its check against measurements. r²SCAN gave 9 of 13 bindings within a factor of 1.5 (median error 18%), while H in Al, N in Fe, O in Ta and Ag in Al were 36 to 70% too weak. Differences between like cases had 13 of 16 signs right, but a median error of 53%, where 50% was allowed. That covers only the hosts Al, Fe, Ni, Cu, Ag, Ta and W. In a test with embedded-atom potentials, this cell bound a vacancy 15% more strongly in Al and 26% more strongly in Cu than a cell over twice as wide. In 5 DFT repeats, a line at least half as long again changed the binding by 0.015 eV (3%) on average. In 11 random cases, a search twice as wide and from another seed changed none by over 0.03 eV (3%). On nine bindings in Al, Cu, Mo and W, eight of them in smaller cells, r²SCAN in VASP differed by 0.012 eV (2%) on average, and by at most 0.035 eV (9%). On 27 in Al, Nb and Ta it differed by 0.029 eV (4%) on average, and most for Fe, whose moments differed too: by 0.12 eV (14%) in Ta, and by 0.23 eV in Nb, where our DFT code found no binding. In 58 tests of r²SCAN, PBEsol and RPBE on small cells, these settings gave forces within 0.5% of those at 600 eV with the default cores.", "binding_energy_eV": {"PBEsol": 2.02, "r²SCAN": 2.14, "RPBE": 1.87}, "agreement": "All find attraction. They span 0.27 eV, or 13% of their mean size.", "by_place": {"about": "PBEsol's binding at each unlike place that it relaxed, on the relaxations' mesh, plus the finer meshes' change of the best place's binding. So the other rows can be 0.1 eV off.", "columns": ["x from the core's middle (Å)", "y", "the clean site's volume (% over the crystal's)", "nearest atoms", "binding (eV)"], "rows": [[0.6, 1.2, 2.9, "5 Cu at 2.23–2.34 Å", 2.02], [-2.4, 1.7, 4.4, "6 Cu at 2.15–2.47 Å", 1.74]]}, "structures_in_PBEsol": {"about": "Of the main states. Atoms are given in Å from the guest, with z along the line, and at the core y normal to {111}. The crystal's nearest neighbours are 2.52 Å apart. An interstitial's clean site is the six nearest atoms of the clean cell. A Löwdin charge depends on its basis, and suits only a comparison of the two places.", "clean_core": {"atoms_unlike_the_crystal's_by_common_neighbour_analysis_in_2.52_ang_of_line": {"hcp": 6, "other": 5}}, "at_the_core": {"ang_from_the_core's_middle": 1.4, "side": "away from the extra half-plane (stretched)", "clean_site's_Voronoi_volume_percent_over_the_crystal's": 2.9, "nearest_atoms": "5 Cu at 2.23–2.34 Å", "host_atoms_that_moved_over_0.3_bonds": 3, "Lowdin_charge_e": -0.36, "moment_added_to_the_cell_muB": 0.0, "atoms": ["Cl 0.00 0.00 0.00", "Cu -0.03 2.22 -0.18", "Cu -2.26 -0.09 -0.30", "Cu 1.46 -0.06 1.78", "Cu 1.14 -0.01 -2.00", "Cu 0.29 -2.27 -0.52", "Cu -1.82 -2.22 0.85", "Cu 0.25 -2.19 2.05", "Cu -2.12 -0.05 2.21", "Cu -0.10 2.02 2.37", "Cu 2.35 -2.15 0.69", "Cu -1.81 -2.19 -1.67", "Cu 2.37 2.00 -1.18", "Cu -0.24 1.98 -2.67", "Cu -2.45 2.07 1.04", "Cu 3.40 0.02 0.22", "Cu 2.40 2.09 1.37", "Cu -2.11 -0.04 -2.78", "Cu -0.09 -0.10 3.53", "Cu -2.48 2.06 -1.47", "Cu 2.37 -2.14 -1.83", "Cu 0.28 -2.21 -2.98"]}, "in_the_perfect_crystal": {"nearest_atoms": "6 Cu at 2.10–2.27 Å", "host_atoms_that_moved_over_0.3_bonds": 0, "Lowdin_charge_e": -0.3, "moment_added_to_the_cell_muB": 0.0, "atoms": ["Cl 0.00 0.00 0.00", "Cu 1.08 1.43 1.10", "Cu -0.99 -1.50 1.09", "Cu -1.72 1.21 -0.55", "Cu 1.74 -1.23 -0.54", "Cu 0.84 1.10 -1.80", "Cu -0.76 -1.16 -1.80", "Cu -1.46 1.02 2.09", "Cu 1.52 -1.08 2.10", "Cu 0.03 3.14 -0.43", "Cu -2.95 -1.08 -0.43", "Cu 3.02 1.03 -0.43", "Cu 0.03 -3.20 -0.43", "Cu -1.46 1.03 -2.99", "Cu 1.52 -1.08 -2.98", "Cu 0.76 1.00 3.39", "Cu -0.69 -1.05 3.39"]}}, "run_times": ["PBEsol relaxation of the host alone in the dipole's cell, with a search for lower electronic states, in our DFT code (630 atoms): 127 s on one H100.", "a search of a defect's sites and shapes, with the learned potential PET-MAD, 2 runs (243 to 630 atoms): 295 to 435 s each on 16 vCPUs (AMD EPYC).", "PBEsol relaxation of the defect in the dipole's cell, with a search for lower electronic states, in our DFT code, 3 runs (631 atoms): 118 to 127 s each on one H100.", "PBEsol relaxation of the host after the guest has left, in the dipole's cell, with a search for lower electronic states, in our DFT code (630 atoms): 143 s on one H100.", "PBEsol single point of the host alone in the dipole's cell, on a finer mesh, in our DFT code (630 atoms): 132 s on one H100.", "PBEsol single point of the defect in the dipole's cell, on a finer mesh, in our DFT code (631 atoms): 155 s on one H100.", "r²SCAN single point of the defect in the dipole's cell, with a search for lower electronic states, in our DFT code (631 atoms): 179 s on one H100.", "r²SCAN single point of the host alone in the dipole's cell, with a search for lower electronic states, in our DFT code (630 atoms): 168 s on one H200.", "RPBE single point of the defect in the dipole's cell, with a search for lower electronic states, in our DFT code (631 atoms): 109 s on one H100.", "RPBE single point of the host alone in the dipole's cell, with a search for lower electronic states, in our DFT code (630 atoms): 108 s on one H200.", "PBEsol relaxation of the host alone in the perfect supercell, with a search for lower electronic states, in our DFT code (243 atoms): 452 s on 16 vCPUs (AMD EPYC).", "PBEsol relaxation of the defect in the perfect supercell, with a search for lower electronic states, in our DFT code, 3 runs (244 atoms): 3,521 to 3,718 s each on 16 vCPUs (Intel Xeon).", "PBEsol single point of the host alone in the perfect supercell, on a finer mesh, in our DFT code (243 atoms): 25 s on one H100.", "PBEsol single point of the defect in the perfect supercell, on a finer mesh, in our DFT code (244 atoms): 23 s on one H100.", "r²SCAN single point of the defect in the perfect supercell, with a search for lower electronic states, in our DFT code (244 atoms): 35 s on one H100.", "r²SCAN single point of the host alone in the perfect supercell, with a search for lower electronic states, in our DFT code (243 atoms): 711 s on 16 vCPUs (AMD EPYC).", "RPBE single point of the defect in the perfect supercell, with a search for lower electronic states, in our DFT code (244 atoms): 22 s on one H100.", "RPBE single point of the host alone in the perfect supercell, with a search for lower electronic states, in our DFT code (243 atoms): 420 s on 16 vCPUs (AMD EPYC)."]}